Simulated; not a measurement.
{"series": "Local modes of Al_Ge–N_Ge in germanium, by charge", "what_changes": "the charge", "about": "These values are gathered from the members' own records, and the series may have further members that aren't given here. A pair of members is compared in the methods that have both. The methods disagree on it if two put it in opposite orders, each by more than any stated margin, and it's otherwise too close to tell if one is within that margin. Signs are counted likewise. A percentage is null where the mean size is within the margin. Agreement between methods doesn't show that they're right.", "quantities": [{"quantity": "the harmonic wavenumber of the highest local vibrational mode of the defect's light atoms and their neighbours, in cm⁻¹", "methods_and_checks": ["Plane-wave PAW DFT in VASP, by finite displacements, in cells of 64 to 224 sites. Each method relaxes the defect itself, on one fixed lattice. A mode counts as local only outside the host's phonon bands, so a defect with none may still vibrate faster than one whose mode lies in a gap between them. Another method's value is for the mode that is highest in r²SCAN, though it may not be that method's own highest. It's r²SCAN's value times their ratio, which may be from a smaller cell or fewer k-points. A small v is a vacancy. For modes of heavier atoms, r²SCAN passed a check against 45 measured lines in semiconductors, with none in an oxide. It found no mode for one. Its harmonic values of the rest were 2.0% off on average and 9% at worst, and its changes between defects in one host were 8% off, with the right sign in 269 of the 270 that were over 3%. HSE06 was about 2% off, and PBEsol and RPBE 3 to 4% too low."], "members": [{"member": "-2", "note": "In r²SCAN it lies 123% above the host's phonon bands. The light atom with the largest share is N (79%), which is nearest to Al at 1.89 Å and Ge at 1.92 Å.", "r²SCAN": 662.0, "HSE06": 667.0, "RPBE": 619.0}, {"member": "0", "note": "In r²SCAN it lies 68% above the host's phonon bands. The light atom with the largest share is N (81%), which is nearest to Al at 2.02 Å and Ge at 2.13 Å.", "r²SCAN": 499.0, "HSE06": 497.0, "PBEsol": 496.0, "RPBE": 506.0}], "agreement": {"margin": 10.0, "all methods": {"on_each_member's_sign": {"agree": 2, "disagree": 0}, "on_each_pair's_order": {"agree": 1, "disagree": 0}}, "HSE06 against r²SCAN": {"on_each_member's_sign": {"agree": 2, "disagree": 0}, "on_each_pair's_order": {"agree": 1, "disagree": 0}, "mean_difference": 1.5, "mean_absolute_difference_as_percent_of_the_mean_size": 0.6, "mean_absolute_difference_in_changes_between_members_as_percent_of_their_mean_size": 4.3}, "RPBE against r²SCAN": {"on_each_member's_sign": {"agree": 2, "disagree": 0}, "on_each_pair's_order": {"agree": 1, "disagree": 0}, "mean_difference": -18.0, "mean_absolute_difference_as_percent_of_the_mean_size": 4.3, "mean_absolute_difference_in_changes_between_members_as_percent_of_their_mean_size": 30.7}}}]}